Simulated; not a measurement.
{"subject": "Diffusion of the Al interstitial along the Σ3 (112)[1-10] symmetric tilt boundary of Al3Sc (L12)", "series": ["Interstitials diffusing along the Σ3 (112)[1-10] symmetric tilt boundary of Al3Sc (L12), in which the moving element changes", "Diffusion of the Al interstitial along grain boundaries of Al3Sc (L12), in which the boundary changes"], "method": "Plane-wave PAW r²SCAN, at a cutoff of 330 eV, with no spin–orbit coupling, zero-point energy, tunnelling or entropy. The periodic cell has 240 sites and one defect, 13.6 Å from its images. Its size is fixed, as are the atoms at its second boundary, 12.8 Å away. The perfect crystal's cell has 108 sites, and meshes that are about as dense. A learned potential proposed the defect's forms and the hops between them, some of several atoms at once, within about 4.5 Å of the boundary. An optimiser of ours then relaxed on r²SCAN's forces the forms that might be lowest, and the forms and saddles of the lowest routes, aiming at 0.03 eV/Å, on 2 k-points and with a Gaussian smearing of 0.25 eV. Those runs had no spin. Hops in which atoms pass from site to site in a ring round the cell, or that take an antisite about half its width from the rest of the defect, were left out. Each relaxed hop was traced from end to end, in steps that move no atom by more than about 1 Å, so a short one may have no points but its ends and its top. No frequencies were calculated. Each energy is a single point on 15 k-points, with a search for lower electronic states, extrapolated from a smearing of 0.15 eV. There the program solves a few k-points and interpolates to the rest, and the search's trials take a coarser mesh. The other methods are such single points on r²SCAN's deciding structures, on 15 k-points, scaled to their own volume of Al3Sc: PBEsol (300 eV, lengths × 0.9961) and RPBE (300 eV, lengths × 1.0128). Lengths, charges and moments are r²SCAN's. A route is a chain of hops that carries the defect on without end, at least partly along the named direction, and its migration barrier is its highest point over that defect's lowest form. Forms with Al on the other element's site, beside an extra atom of that, were sought too, and a barrier counts from one if it's lowest. Hops to them weren't sought systematically, though any that turned up count, and that atom wasn't followed away. The clean boundary has the crystal's composition, and a strongly bound defect may mean that a real one doesn't. Each migration barrier counts from the lowest state in its own cell, so where the boundary binds the mover it can have a higher one than the crystal and still carry more.", "known_errors": "In random cases without a gap, a second search, twice as hard and on another potential, changed the easiest direction's value by 0.03 eV on average (2% of the mean value), and by over 0.1 eV in 4 of 32, and the other direction's by 0.02 eV on average (1% of the mean value), and by over 0.1 eV in 3 of 32. In tests, mostly of metals' grain boundaries, a new search in a cell of about twice the area changed the easiest direction's value by 0.15 eV on average (8% of the mean value), and by over 0.1 eV in 7 of 12, and the other direction's by 0.13 eV on average (6% of the mean value), and by over 0.1 eV in 3 of 11. One ordered boundary or interface at 0 K isn't a real one, which is more disordered and has many routes.", "lab_check": "Too few measurements could be compared to pass or fail our migration barriers in conducting compounds. The mean error of r²SCAN was 1.56 eV for 3 loosely measured activation energies of guests in films of TiN (205% of their size, with all of ours too high). Such measurements disagree widely, and a film may have open gaps between its grains.", "clean_boundary": {"method": "r²SCAN", "crystal": "L12", "sigma": 3, "disorientation_deg": 60.0, "energy_J_m2": 0.94, "excess_volume_A": 0.29, "roomiest_hole_radius_A": 2.17, "roomiest_hole_radius_in_the_bulk_A": 2.04, "repeat_in_coincidence_cells": 2, "found_by": "A search of 9,263 trials on interatomic potentials, ranked by the learned PET-MAD, varied the grains' slide, the boundary's number of atoms and its repeat, at the crystal's composition. r²SCAN relaxed the lowest candidates, and this is the lowest of those that ended soundly, or the simplest that ties with it. Another form lies within 3% of its energy.", "parted_faces": "That work of separation is to the faces that its cut leaves. "}, "in_the_perfect_crystal": [{"defect": "the Al interstitial", "searched": {"PET-MAD": {"starts": 114, "forms": 3, "paths": 89}, "r²SCAN": {"forms": 3, "paths": 1, "further_tops_looked_at": 4}}, "forms": [{"form": "A", "atoms_between_sites": ["Al"], "Al_atom_farthest_off_a_site": {"neighbours_A": {"Al": [2.52, 2.53, 2.53, 2.53, 2.53, 2.53]}, "next_atom_beyond_those_A": 3.45, "Voronoi_volume_A3": 15.5, "from_the_nearest_Al_site_A": 2.01}, "host_atoms_well_off_their_sites": 1, "over_the_lowest_form_eV": {"r²SCAN": 0.0}}, {"form": "B", "atoms_between_sites": ["Al", "Al"], "Al_atom_farthest_off_a_site": {"neighbours_A": {"Al": [2.42, 2.52, 2.52, 2.52, 2.52, 2.87], "Sc": [3.02, 3.02, 3.02, 3.02]}, "next_atom_beyond_those_A": 4.1, "Voronoi_volume_A3": 14.9, "from_the_nearest_Al_site_A": 1.23}, "host_atoms_well_off_their_sites": 2, "over_the_lowest_form_eV": {"r²SCAN": 0.07}}, {"form": "C", "atoms_between_sites": ["Al", "Al"], "Al_atom_farthest_off_a_site": {"neighbours_A": {"Al": [2.18, 2.56, 2.56, 2.64, 2.65], "Sc": [2.35]}, "next_atom_beyond_those_A": 2.88, "Voronoi_volume_A3": 14.4, "from_the_nearest_Al_site_A": 1.09, "Bader_charge_e": -0.7}, "host_atoms_well_off_their_sites": 2, "over_the_lowest_form_eV": {"r²SCAN": 2.85}}], "main_hops": [{"hop": 1, "between_forms": ["B", "A"], "atoms_that_move_A": [["Al", 0.82]], "Al_at_the_top": {"neighbours_A": {"Al": [2.42, 2.52, 2.52, 2.52, 2.52, 2.87], "Sc": [3.02, 3.02, 3.02, 3.02]}, "next_atom_beyond_those_A": 4.1, "Voronoi_volume_A3": 14.9}, "top": "Its higher end, as no barrier was found between the two.", "top_over_its_two_ends_eV": {"r²SCAN": [0.0, 0.07]}, "top_over_the_lowest_form_eV": {"r²SCAN": 0.07}}], "lowest_route_in_any_direction": {"hops_in_a_repeat": 2, "repeat_A": 4.09, "highest_hop": 1, "migration_barrier_eV": {"r²SCAN": 0.07, "PBEsol": 0.04, "RPBE": 0.05}}}], "at_the_boundary": [{"defect": "the Al interstitial", "searched": {"PET-MAD": {"starts": 343, "forms": 16, "paths": 88}, "r²SCAN": {"forms": 6, "paths": 4, "further_tops_looked_at": 5}}, "forms": [{"form": "A", "atoms_between_sites": ["Al", "Al"], "Al_atom_farthest_off_a_site": {"height_A": 0.78, "neighbours_A": {"Al": [2.4, 2.51, 2.51, 2.68, 2.82, 2.82, 2.9, 2.9]}, "next_atom_beyond_those_A": 3.21, "Voronoi_volume_A3": 15.9, "from_the_nearest_Al_site_A": 1.69}, "host_atoms_well_off_their_sites": 1, "over_the_lowest_form_eV": {"r²SCAN": 0.0}}, {"form": "B", "atoms_between_sites": ["Al", "Al"], "Al_atom_farthest_off_a_site": {"height_A": 0.77, "neighbours_A": {"Al": [2.4, 2.52, 2.52, 2.65, 2.85, 2.86, 2.86, 2.87]}, "next_atom_beyond_those_A": 3.2, "Voronoi_volume_A3": 15.9, "from_the_nearest_Al_site_A": 1.69}, "host_atoms_well_off_their_sites": 1, "over_the_lowest_form_eV": {"r²SCAN": 0.0}}, {"form": "C", "atoms_between_sites": ["Al", "Al", "Al"], "Al_atom_farthest_off_a_site": {"height_A": 3.0, "neighbours_A": {"Al": [2.52, 2.52, 2.6, 2.61, 2.75, 2.77], "Sc": [2.88, 3.11]}, "next_atom_beyond_those_A": 3.38, "Voronoi_volume_A3": 16.4, "from_the_nearest_Al_site_A": 1.71}, "host_atoms_well_off_their_sites": 2, "over_the_lowest_form_eV": {"r²SCAN": 0.51}}, {"form": "D", "atoms_between_sites": ["Al", "Al", "Al"], "Al_atom_farthest_off_a_site": {"height_A": 1.97, "neighbours_A": {"Al": [2.47, 2.52, 2.54, 2.59, 2.62]}, "next_atom_beyond_those_A": 2.95, "Voronoi_volume_A3": 16.9, "from_the_nearest_Al_site_A": 1.58}, "host_atoms_well_off_their_sites": 3, "over_the_lowest_form_eV": {"r²SCAN": 0.52}}, {"form": "E", "atoms_between_sites": ["Al"], "Al_atom_farthest_off_a_site": {"height_A": 0.26, "neighbours_A": {"Al": [2.5, 2.5, 2.52, 2.52, 2.59, 2.66, 2.66]}, "next_atom_beyond_those_A": 2.95, "Voronoi_volume_A3": 14.6, "from_the_nearest_Al_site_A": 1.87}, "host_atoms_well_off_their_sites": 1, "over_the_lowest_form_eV": {"r²SCAN": 0.63}}], "main_hops": [{"hop": 1, "between_forms": ["B", "D"], "atoms_that_move_A": [["Al", 1.77], ["Al", 0.83], ["Al", 0.83]], "Al_at_the_top": {"height_A": 2.08, "neighbours_A": {"Al": [2.48, 2.51, 2.53, 2.59, 2.71], "Sc": [2.91, 3.05, 3.06]}, "next_atom_beyond_those_A": 3.24, "Voronoi_volume_A3": 17.1}, "top_over_its_two_ends_eV": {"r²SCAN": [0.53, 0.01]}, "top_over_the_lowest_form_eV": {"r²SCAN": 0.53}}, {"hop": 2, "between_forms": ["C", "D"], "atoms_that_move_A": [["Al", 1.27], ["Al", 0.93], ["Al", 0.81]], "Al_at_the_top": {"height_A": 1.75, "neighbours_A": {"Al": [2.52, 2.61, 2.66, 2.69, 2.91, 3.0], "Sc": [2.95, 3.05]}, "next_atom_beyond_those_A": 3.25, "Voronoi_volume_A3": 18.0}, "top_over_its_two_ends_eV": {"r²SCAN": [0.09, 0.08]}, "top_over_the_lowest_form_eV": {"r²SCAN": 0.6}}, {"hop": 3, "between_forms": ["C", "E"], "atoms_that_move_A": [["Al", 1.83], ["Al", 1.68], ["Al", 1.57], ["Al", 1.03], ["Al", 0.85]], "Al_at_the_top": {"height_A": 1.45, "neighbours_A": {"Al": [2.49, 2.55, 2.57, 2.59, 2.72], "Sc": [2.83, 2.95, 3.14, 3.24]}, "next_atom_beyond_those_A": 3.69, "Voronoi_volume_A3": 16.8}, "top_over_its_two_ends_eV": {"r²SCAN": [0.29, 0.16]}, "top_over_the_lowest_form_eV": {"r²SCAN": 0.8}}, {"hop": 4, "between_forms": ["C", "E"], "atoms_that_move_A": [["Al", 1.74], ["Al", 1.64]], "Al_at_the_top": {"height_A": 0.74, "neighbours_A": {"Al": [2.48, 2.49, 2.54, 2.54, 2.7], "Sc": [2.89]}, "next_atom_beyond_those_A": 3.14, "Voronoi_volume_A3": 16.3}, "top_over_its_two_ends_eV": {"r²SCAN": [0.43, 0.31]}, "top_over_the_lowest_form_eV": {"r²SCAN": 0.94}}], "lowest_route_along_[1-10]": {"hops_in_a_repeat": 4, "repeat_A": {"[1-10]": 11.56, "[11-1]": 0.0}, "highest_hop": 2, "migration_barrier_eV": {"r²SCAN": 0.6, "PBEsol": 0.67, "RPBE": 0.51}}, "lowest_route_along_[11-1]": {"hops_in_a_repeat": 2, "repeat_A": {"[1-10]": 0.0, "[11-1]": 7.08}, "highest_hop": 4, "migration_barrier_eV": {"r²SCAN": 0.94, "PBEsol": 0.99, "RPBE": 0.82}}}], "result": {"in the perfect crystal": {"migration_barrier_eV": {"r²SCAN": 0.07, "PBEsol": 0.04, "RPBE": 0.05}}, "along [1-10]": {"migration_barrier_eV": {"r²SCAN": 0.6, "PBEsol": 0.67, "RPBE": 0.51}}, "along [11-1]": {"migration_barrier_eV": {"r²SCAN": 0.94, "PBEsol": 0.99, "RPBE": 0.82}}, "segregation_energy_eV_negative_if_bound": {"r²SCAN": -2.15, "PBEsol": -2.19, "RPBE": -1.92}, "easiest_top_over_the_lowest_state_in_the_perfect_crystal_eV": {"r²SCAN": -1.55, "PBEsol": -1.52, "RPBE": -1.41}, "easiest_direction_less_the_perfect_crystal_eV": {"r²SCAN": 0.52, "PBEsol": 0.63, "RPBE": 0.46}, "agreement": "The methods agree on the sign. In r²SCAN, PBEsol and RPBE the migration barrier is higher along the boundary. They span 0.17 eV, or 27% of the largest.", "with_the_segregation_energy_counted": {"about": "That difference plus the segregation energy is the change in the activation energy of the flux that this defect carries, while it's dilute and in equilibrium with the perfect crystal. A strongly bound one soon fills its sites, and then gains less. Another defect may carry more.", "easiest_direction_less_the_perfect_crystal_eV": {"r²SCAN": -1.63, "PBEsol": -1.56, "RPBE": -1.46}, "agreement": "The methods agree on the sign. In r²SCAN, PBEsol and RPBE that flux has a lower activation energy along the boundary. They span 0.17 eV, or 10% of the largest."}, "log10_rates": {"about": "The common logarithm of (kT/h) exp(−E/kT), per second, with that migration barrier as E. The prefactor is assumed, and entropies and correlation are left out, so it may be off by a few powers of ten. It's for a defect that is already there.", "at_100_C": {"easiest direction": {"r²SCAN": 4.8, "PBEsol": 3.8, "RPBE": 6.0, "spread": 2.2}, "perfect crystal": {"r²SCAN": 11.9, "PBEsol": 12.4, "RPBE": 12.2, "spread": 0.5}}, "at_400_C": {"easiest direction": {"r²SCAN": 8.7, "PBEsol": 8.1, "RPBE": 9.3, "spread": 1.2}, "perfect crystal": {"r²SCAN": 12.6, "PBEsol": 12.8, "RPBE": 12.8, "spread": 0.2}}}}, "structures": {"of": "the Al interstitial, at the boundary, relaxed in r²SCAN", "cell_A": [[11.5587, 7.0782, 0.0], [-11.5587, 7.0782, 0.0], [0.0, 0.0, 25.6101]], "boundary_at_z_A": 12.81, "symbols": "Sc Sc Sc Sc Sc Sc Sc Sc Sc Sc Al Al Al Al Al Al Al Al Al Al Al Al Al Al Al Al Al Al Al Al Al Al Al Al Al Al Al Al Al Al Sc Sc Sc Sc Sc Sc Sc Sc Sc Sc Sc Sc Sc Sc Sc Sc Sc Sc Sc Sc Sc Sc Sc Sc Sc Sc Sc Sc Sc Sc Sc Sc Sc Sc Sc Sc Sc Sc Sc Sc Sc Sc Sc Sc Sc Sc Sc Sc Sc Sc Al Al Al Al Al Al Al Al Al Al Al Al Al Al Al Al Al Al Al Al Al Al Al Al Al Al Al Al Al Al Al Al Al Al Al Al Al Al Al Al Al Al Al Al Al Al Al Al Al Al Al Al Al Al Al Al Al Al Al Al Al Al Al Al Al Al Al Al Al Al Al Al Al Al Al Al Al Al Al Al Al Al Al Al Al Al Al Al Al Al Al Al Al Al Al Al Al Al Al Al Al Al Al Al Al Al Al Al Al Al Al Al Al Al Al Al Al Al Al Al Al Al Al Al Al Al Al Al Al Al Al Al Al Al Al Al Al Al Al Al Al Al Al Al Al Al Al Al Al Al Al", "lowest_form_A": [[0.0, 2.24, 0.12], [2.96, 2.21, 0.86], [8.6, 2.21, 0.86], [2.88, 4.8, 23.65], [8.68, 4.8, 23.65], [0.0, 9.32, 0.12], [2.96, 9.29, 0.86], [8.6, 9.29, 0.86], [2.88, 11.88, 23.65], [8.68, 11.88, 23.65], [4.39, 4.61, 0.35], [7.17, 4.61, 0.35], [1.48, 4.7, 0.42], [10.07, 4.7, 0.42], [5.78, 2.12, 0.87], [1.39, 7.02, 1.83], [10.17, 7.02, 1.83], [7.18, 6.94, 1.86], [4.37, 6.94, 1.86], [5.78, 4.84, 23.7], [0.0, 4.73, 23.75], [10.0, 0.05, 24.72], [7.21, 0.09, 24.72], [4.35, 0.09, 24.72], [1.56, 0.05, 24.72], [4.39, 11.69, 0.35], [7.17, 11.69, 0.35], [1.48, 11.78, 0.42], [10.07, 11.78, 0.42], [5.78, 9.2, 0.87], [1.39, 14.1, 1.83], [10.17, 14.1, 1.83], [7.18, 14.02, 1.86], [4.37, 14.02, 1.86], [5.78, 11.91, 23.7], [0.0, 11.81, 23.75], [10.0, 7.13, 24.72], [7.21, 7.17, 24.72], [4.35, 7.17, 24.72], [1.56, 7.13, 24.72], [5.78, 4.57, 2.77], [0.01, 4.62, 2.77], [8.67, 6.98, 4.35], [2.89, 6.98, 4.35], [-0.0, 2.27, 5.96], [5.78, 2.26, 5.98], [2.9, 4.63, 7.75], [8.66, 4.63, 7.75], [5.78, 6.96, 9.33], [0.02, 7.0, 9.38], [8.68, 2.28, 10.84], [2.88, 2.28, 10.84], [-0.02, 4.82, 12.9], [8.61, 4.85, 13.67], [2.95, 4.85, 13.67], [5.78, 2.51, 15.59], [0.01, 2.44, 15.6], [2.87, 0.1, 17.2], [8.69, 0.1, 17.2], [0.01, 4.81, 18.8], [5.78, 4.82, 18.82], [8.66, 2.46, 20.58], [2.89, 2.46, 20.58], [5.78, 0.13, 22.15], [0.0, 0.1, 22.22], [5.78, 11.64, 2.76], [-0.0, 11.7, 2.77], [8.68, 14.06, 4.34], [2.88, 14.05, 4.34], [0.0, 9.35, 5.96], [5.78, 9.32, 5.97], [2.86, 11.71, 7.66], [8.7, 11.71, 7.66], [5.78, 14.04, 9.3], [-0.01, 14.08, 9.38], [8.65, 9.4, 10.87], [2.91, 9.4, 10.87], [0.03, 11.9, 12.9], [8.51, 11.92, 13.69], [3.05, 11.92, 13.69], [5.78, 9.52, 15.7], [-0.01, 9.52, 15.6], [2.88, 7.16, 17.19], [8.68, 7.16, 17.19], [-0.0, 11.89, 18.8], [5.78, 11.9, 18.86], [8.67, 9.54, 20.6], [2.89, 9.54, 20.6], [5.78, 7.2, 22.16], [0.0, 7.17, 22.22], [8.66, 4.58, 2.74], [2.9, 4.58, 2.74], [1.42, 2.23, 3.4], [10.14, 2.23, 3.4], [7.22, 2.21, 3.46], [4.34, 2.21, 3.46], [0.01, 7.0, 4.34], [5.78, 6.97, 4.34], [1.45, 4.63, 5.21], [10.11, 4.63, 5.21], [7.23, 4.62, 5.22], [4.34, 4.62, 5.22], [8.68, 2.27, 5.97], [2.88, 2.27, 5.97], [4.33, 6.96, 6.85], [7.23, 6.96, 6.85], [10.11, 6.99, 6.86], [1.45, 6.98, 6.86], [0.02, 4.64, 7.72], [5.78, 4.61, 7.74], [7.23, 2.24, 8.45], [4.33, 2.24, 8.45], [10.14, 2.27, 8.47], [1.43, 2.27, 8.47], [8.65, 6.98, 9.38], [2.91, 6.98, 9.38], [1.5, 4.7, 10.36], [10.06, 4.7, 10.36], [7.2, 4.66, 10.46], [4.36, 4.66, 10.46], [5.78, 2.26, 10.88], [-0.01, 2.35, 10.95], [1.56, 7.04, 11.91], [4.34, 6.96, 11.93], [7.22, 6.96, 11.93], [10.0, 7.03, 11.91], [7.17, 2.46, 13.16], [4.39, 2.46, 13.15], [10.08, 2.37, 13.22], [1.49, 2.36, 13.22], [5.78, 4.94, 13.69], [10.15, 0.03, 14.62], [1.41, 0.02, 14.62], [4.35, 0.16, 14.69], [7.21, 0.16, 14.69], [2.9, 2.49, 15.56], [8.66, 2.5, 15.56], [10.14, 4.84, 16.23], [1.42, 4.84, 16.23], [7.23, 4.85, 16.3], [0.0, 0.08, 17.17], [5.78, 0.09, 17.17], [10.12, 2.44, 18.04], [1.44, 2.44, 18.04], [4.34, 2.45, 18.05], [7.22, 2.45, 18.05], [2.88, 4.81, 18.81], [8.68, 4.81, 18.81], [7.23, 0.12, 19.68], [4.33, 0.12, 19.68], [1.44, 0.1, 19.69], [10.12, 0.11, 19.69], [0.0, 2.45, 20.57], [5.78, 2.48, 20.57], [4.33, 4.85, 21.29], [7.23, 4.85, 21.29], [1.43, 4.83, 21.29], [10.12, 4.83, 21.29], [2.9, 0.12, 22.2], [8.66, 0.12, 22.2], [10.06, 2.38, 23.19], [1.5, 2.38, 23.19], [4.36, 2.42, 23.3], [7.2, 2.42, 23.3], [8.66, 11.66, 2.73], [2.9, 11.66, 2.73], [1.42, 9.31, 3.4], [10.14, 9.3, 3.39], [7.22, 9.28, 3.46], [4.34, 9.28, 3.45], [-0.0, 14.07, 4.34], [5.78, 14.05, 4.34], [1.43, 11.71, 5.19], [10.13, 11.71, 5.19], [7.23, 11.7, 5.18], [4.33, 11.7, 5.18], [8.68, 9.34, 5.96], [2.88, 9.34, 5.97], [4.33, 14.06, 6.82], [7.23, 14.06, 6.82], [10.14, 14.07, 6.84], [1.42, 14.07, 6.84], [-0.01, 11.71, 7.72], [5.78, 11.7, 7.64], [7.23, 9.32, 8.45], [4.33, 9.32, 8.45], [10.12, 9.34, 8.47], [1.44, 9.34, 8.47], [8.69, 14.07, 9.32], [2.88, 14.07, 9.32], [1.45, 11.78, 10.29], [10.12, 11.78, 10.29], [7.33, 11.75, 10.04], [4.24, 11.76, 10.04], [5.78, 9.25, 10.9], [0.01, 9.43, 10.95], [1.57, 14.1, 11.89], [4.32, 14.09, 11.87], [7.24, 14.09, 11.87], [10.0, 14.1, 11.89], [7.16, 9.44, 13.25], [5.78, 11.68, 12.02], [10.06, 9.45, 13.24], [1.5, 9.45, 13.24], [5.78, 12.06, 14.39], [10.18, 7.11, 14.64], [1.38, 7.11, 14.64], [4.41, 9.43, 13.25], [7.19, 7.16, 14.71], [2.89, 9.54, 15.59], [8.67, 9.54, 15.58], [10.15, 11.92, 16.22], [1.42, 11.92, 16.22], [4.22, 11.87, 16.45], [7.34, 11.87, 16.45], [0.0, 7.16, 17.17], [5.78, 7.16, 17.21], [10.12, 9.52, 18.05], [1.44, 9.52, 18.05], [4.32, 9.52, 18.1], [7.24, 9.52, 18.1], [2.86, 11.9, 18.86], [8.7, 11.9, 18.86], [7.24, 7.18, 19.7], [4.32, 7.18, 19.7], [1.44, 7.18, 19.69], [10.12, 7.18, 19.69], [-0.0, 9.53, 20.57], [5.78, 9.56, 20.59], [4.33, 11.93, 21.3], [7.23, 11.93, 21.3], [1.42, 11.91, 21.3], [10.14, 11.91, 21.3], [2.9, 7.2, 22.2], [8.66, 7.2, 22.2], [10.06, 9.46, 23.19], [1.49, 9.46, 23.19], [4.36, 9.49, 23.31], [7.2, 9.49, 23.31], [4.33, 4.85, 16.3], [4.38, 7.16, 14.71]], "top_of_the_easiest_route_A": [[0.0, 2.24, 0.12], [2.96, 2.21, 0.86], [8.6, 2.21, 0.86], [2.88, 4.8, 23.65], [8.68, 4.8, 23.65], [0.0, 9.32, 0.12], [2.96, 9.29, 0.86], [8.6, 9.29, 0.86], [2.88, 11.88, 23.65], [8.68, 11.88, 23.65], [4.39, 4.61, 0.35], [7.17, 4.61, 0.35], [1.48, 4.7, 0.42], [10.07, 4.7, 0.42], [5.78, 2.12, 0.87], [1.39, 7.02, 1.83], [10.17, 7.02, 1.83], [7.18, 6.94, 1.86], [4.37, 6.94, 1.86], [5.78, 4.84, 23.7], [0.0, 4.73, 23.75], [10.0, 0.05, 24.72], [7.21, 0.09, 24.72], [4.35, 0.09, 24.72], [1.56, 0.05, 24.72], [4.39, 11.69, 0.35], [7.17, 11.69, 0.35], [1.48, 11.78, 0.42], [10.07, 11.78, 0.42], [5.78, 9.2, 0.87], [1.39, 14.1, 1.83], [10.17, 14.1, 1.83], [7.18, 14.02, 1.86], [4.37, 14.02, 1.86], [5.78, 11.91, 23.7], [0.0, 11.81, 23.75], [10.0, 7.13, 24.72], [7.21, 7.17, 24.72], [4.35, 7.17, 24.72], [1.56, 7.13, 24.72], [5.78, 4.56, 2.78], [0.0, 4.61, 2.77], [8.66, 6.96, 4.35], [2.89, 6.97, 4.35], [-0.01, 2.23, 5.92], [5.78, 2.22, 5.99], [2.83, 4.61, 7.88], [8.66, 4.59, 7.76], [5.76, 6.93, 9.36], [0.01, 6.88, 9.46], [8.7, 2.28, 10.86], [2.81, 2.4, 10.82], [0.06, 4.82, 12.78], [8.61, 4.88, 13.7], [2.99, 4.9, 13.74], [5.79, 2.52, 15.6], [0.01, 2.49, 15.59], [2.9, 0.13, 17.18], [8.68, 0.12, 17.19], [0.01, 4.83, 18.8], [5.79, 4.85, 18.82], [8.67, 2.48, 20.59], [2.9, 2.48, 20.59], [5.78, 0.14, 22.15], [0.0, 0.1, 22.22], [5.78, 11.64, 2.78], [-0.0, 11.69, 2.77], [8.67, 14.04, 4.35], [2.88, 14.04, 4.35], [-0.0, 9.34, 5.96], [5.77, 9.31, 6.0], [2.9, 11.69, 7.76], [8.68, 11.67, 7.8], [5.77, 14.02, 9.32], [-0.01, 13.98, 9.38], [8.67, 9.35, 10.84], [2.87, 9.4, 10.87], [0.0, 11.95, 12.93], [8.63, 11.97, 13.69], [2.98, 11.98, 13.68], [5.79, 9.61, 15.6], [0.01, 9.57, 15.63], [2.9, 7.2, 17.2], [8.68, 7.2, 17.18], [0.01, 11.92, 18.8], [5.79, 11.93, 18.82], [8.67, 9.56, 20.58], [2.9, 9.56, 20.59], [5.78, 7.21, 22.15], [0.0, 7.18, 22.22], [8.65, 4.57, 2.74], [2.91, 4.57, 2.73], [1.42, 2.22, 3.39], [10.13, 2.22, 3.41], [7.22, 2.2, 3.47], [4.34, 2.2, 3.47], [-0.0, 6.97, 4.35], [5.78, 6.96, 4.35], [1.48, 4.6, 5.18], [10.11, 4.61, 5.21], [7.22, 4.61, 5.23], [4.32, 4.6, 5.25], [8.67, 2.25, 5.98], [2.89, 2.25, 5.98], [4.33, 6.93, 6.86], [7.22, 6.94, 6.86], [10.11, 6.95, 6.85], [1.44, 6.98, 6.84], [-0.03, 4.7, 7.42], [5.77, 4.58, 7.75], [7.23, 2.22, 8.48], [4.34, 2.21, 8.47], [10.14, 2.22, 8.48], [1.47, 2.1, 8.38], [8.64, 6.95, 9.36], [2.9, 7.14, 9.21], [2.35, 5.24, 10.9], [10.1, 4.67, 10.35], [7.32, 4.66, 10.45], [4.78, 4.59, 11.05], [5.81, 2.15, 10.91], [-0.04, 1.96, 11.16], [1.39, 7.26, 12.09], [4.26, 7.06, 11.96], [7.16, 6.97, 11.94], [9.9, 6.98, 11.93], [7.18, 2.47, 13.17], [4.4, 2.48, 13.16], [10.09, 2.43, 13.26], [1.54, 2.41, 13.26], [5.8, 4.96, 13.75], [10.19, 0.08, 14.69], [1.4, 0.08, 14.65], [4.39, 0.15, 14.68], [7.21, 0.15, 14.68], [2.92, 2.52, 15.58], [8.67, 2.52, 15.58], [10.14, 4.88, 16.24], [1.44, 4.87, 16.27], [4.35, 4.89, 16.31], [7.24, 4.88, 16.31], [0.01, 0.12, 17.17], [5.79, 0.13, 17.18], [10.12, 2.47, 18.06], [1.45, 2.47, 18.05], [4.34, 2.48, 18.05], [7.23, 2.48, 18.05], [2.89, 4.84, 18.82], [8.68, 4.84, 18.81], [7.24, 0.14, 19.68], [4.33, 0.14, 19.68], [1.45, 0.12, 19.69], [10.12, 0.12, 19.7], [0.01, 2.47, 20.57], [5.78, 2.5, 20.57], [4.34, 4.87, 21.29], [7.24, 4.87, 21.28], [1.44, 4.84, 21.3], [10.13, 4.85, 21.29], [2.91, 0.13, 22.2], [8.66, 0.13, 22.2], [10.06, 2.39, 23.19], [1.5, 2.38, 23.19], [4.36, 2.42, 23.3], [7.2, 2.42, 23.3], [8.65, 11.65, 2.73], [2.9, 11.64, 2.74], [1.42, 9.3, 3.41], [10.13, 9.29, 3.39], [7.22, 9.28, 3.47], [4.34, 9.28, 3.47], [-0.0, 14.05, 4.33], [5.78, 14.03, 4.35], [1.45, 11.68, 5.21], [10.06, 11.68, 5.16], [7.23, 11.68, 5.23], [4.33, 11.68, 5.22], [8.67, 9.31, 5.99], [2.88, 9.32, 6.0], [4.32, 14.03, 6.85], [7.23, 14.02, 6.85], [10.1, 14.06, 6.86], [1.43, 14.0, 6.83], [-0.0, 11.68, 7.73], [5.79, 11.68, 7.72], [7.22, 9.28, 8.47], [4.35, 9.33, 8.48], [10.15, 9.27, 8.45], [1.41, 9.33, 8.48], [8.64, 14.08, 9.34], [2.91, 14.05, 9.39], [1.49, 11.78, 10.36], [9.63, 11.99, 10.73], [7.05, 11.69, 10.43], [4.32, 11.77, 10.51], [5.76, 9.31, 10.91], [-0.0, 9.44, 10.96], [1.63, 14.1, 11.92], [4.35, 14.1, 11.92], [7.25, 14.02, 11.89], [10.04, 14.21, 12.02], [7.17, 9.56, 13.17], [4.39, 9.58, 13.18], [10.03, 9.49, 13.26], [1.5, 9.56, 13.28], [5.8, 12.06, 13.69], [10.18, 7.15, 14.65], [1.41, 7.17, 14.72], [4.38, 7.25, 14.7], [7.2, 7.23, 14.68], [2.92, 9.61, 15.59], [8.66, 9.6, 15.58], [10.14, 11.95, 16.26], [1.43, 11.96, 16.23], [4.35, 11.98, 16.29], [7.23, 11.97, 16.29], [0.01, 7.19, 17.2], [5.79, 7.21, 17.18], [10.12, 9.55, 18.05], [1.45, 9.55, 18.06], [4.34, 9.56, 18.06], [7.23, 9.56, 18.05], [2.89, 11.92, 18.8], [8.68, 11.91, 18.81], [7.24, 7.22, 19.68], [4.34, 7.22, 19.69], [1.45, 7.2, 19.7], [10.13, 7.2, 19.69], [0.0, 9.55, 20.58], [5.79, 9.58, 20.58], [4.34, 11.95, 21.28], [7.23, 11.95, 21.28], [1.44, 11.92, 21.29], [10.13, 11.92, 21.29], [2.91, 7.21, 22.2], [8.66, 7.21, 22.2], [10.06, 9.46, 23.19], [1.5, 9.46, 23.19], [4.36, 9.5, 23.3], [7.2, 9.5, 23.3], [0.39, 4.07, 9.82]]}, "run_times": ["search for forms and paths on the learned potential PET-MAD (241 atoms): 6,563 s on 16 vCPUs (AMD EPYC).", "r²SCAN relaxations of forms, paths and saddles in the DFT code, 14 runs (109 to 241 atoms): 80 to 2,883 s each on 8 vCPUs (AMD EPYC, AMD EPYC 9755, Intel Xeon).", "search for forms and paths on the learned potential PET-MAD, 5 runs (109 to 241 atoms): 2 to 801 s each on 8 vCPUs (AMD EPYC, Intel Xeon).", "r²SCAN single point, with a search for lower electronic states, in the DFT code, 10 runs (240 to 241 atoms): 793 to 4,772 s each on 16 vCPUs (AMD EPYC, Intel Xeon).", "PBEsol stresses of the perfect crystal, for its lattice, in the DFT code (4 atoms): 5 s on 16 vCPUs (AMD EPYC).", "PBEsol single point, with a search for lower electronic states, in the DFT code, 5 runs (240 to 241 atoms): 340 to 1,394 s each on 16 vCPUs (AMD EPYC, Intel Xeon).", "RPBE stresses of the perfect crystal, for its lattice, in the DFT code (4 atoms): 5 s on 16 vCPUs (AMD EPYC).", "RPBE single point, with a search for lower electronic states, in the DFT code, 5 runs (240 to 241 atoms): 360 to 589 s each on 16 vCPUs (AMD EPYC, Intel Xeon).", "r²SCAN single point, with a search for lower electronic states, in the DFT code, 4 runs (108 to 109 atoms): 149 to 346 s each on 8 vCPUs (AMD EPYC).", "PBEsol single point, with a search for lower electronic states, in the DFT code, 3 runs (108 to 109 atoms): 85 to 124 s each on 8 vCPUs (AMD EPYC).", "RPBE single point, with a search for lower electronic states, in the DFT code, 3 runs (108 to 109 atoms): 95 to 136 s each on 8 vCPUs (AMD EPYC)."]}